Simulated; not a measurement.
{"material": "Cmcm LaRh(001) on Fm-3m CrN(100)", "family": "metals on semiconductors and insulators", "design": {"substrate": "CrN", "film": "LaRh", "fit": 1}, "method": "One abrupt interface between two stoichiometric slabs in vacuum, at 0 K, with the film strained to the substrate. Indices are on the axes of each space group's standard setting. Each crystal was relaxed beforehand in r²SCAN+rVV10 in VASP. The learned potential PET-MAD ranked its faces and endings, and with D3 chose the arrangement, and but for magnetic metals and some other magnets set the film's thinning and inner displacements and each slab's far face, which DFT holds as they are. r²SCAN+rVV10 in our DFT code (PAW, 480 eV, dipole correction) relaxed up to 6 Å on each side of the interface, and the same atoms of each slab alone, for up to three pairs of endings. The values are those of the pair with the highest work of separation less the cost of its two cuts, which is the potential's less what the bare slabs gain in DFT. Band edges are those of the unstrained bulk crystals in HSE06, plus any spin–orbit shift from r²SCAN in VASP, lined up by the atoms' potentials in each slab's middle, and followed to the interface along any field there.", "check_against_measurements": {"summary": "The barriers were compared with published measurements on 249 pairs, whatever face was measured and with a pair's two barriers related by its measured gap, and were 0.45 eV off for electrons and 0.53 for holes (root mean square), with the largest misses on wide gaps. Their differences between two substrates under one metal beat predicting none, though for electrons only narrowly without the gaps of over 5 eV, but those between two metals on one substrate didn't: they were 0.44 eV off against 0.38, though 70% of those measured at 0.2 eV or more had the right sign. The works were compared with those of 62 pairs, mostly from liquid drops on ceramics or glass and then raised by 28% (the median by which the solid metals' calculated surface energies exceed their liquids' measured surface tensions), and were 0.76 J/m² too high on average, most of all on nitrides, SiC and diamond, and their differences were worse than predicting none (1.04 against 0.54 J/m²). The dipole is unchecked. Where two metals' barriers were calculated to differ by 0.65 eV or more, the measured difference was typically a third of that, so a ranking of metals is the calculation's, and may not hold in real contacts. The 25 electron barriers that were calculated at 0.6 eV or less, with 1.5 eV or more for holes, were 0.5 eV too low on average. About a fifth of the library was added after this comparison: most of its magnets, ordered alloys and semimetals, every crystal of over 24 atoms, and those with Pr, Nd or a noble gas. Eleven electron barriers with those metals, seven of them Cr's, were then 0.77 eV off, or 0.43 without Cr on BN, which was 2.2 eV too low. Three more were stopped unfinished.", "properties": {"electron barrier": {"bar": "missed, with an error in a change of substrate of 0.63 eV, against a bar of 0.40 and 1.31 for predicting no change", "least_change_taken_as_resolved": "0.65 eV"}, "hole barrier": {"bar": "missed, with an error in a change of substrate of 0.80 eV, against a bar of 0.40 and 1.71 for predicting no change", "least_change_taken_as_resolved": "0.8 eV"}}, "failed": {"a barrier's change between two metals on one substrate": "an error of 0.44 eV, against a bar of 0.40 and 0.38 for predicting no change", "work of separation": "an error in a change of 1.04 J/m², against a bar of 0.45 and 0.54 for predicting no change"}}, "known_limit": "Against measurements of liquid metals on crystals with a gap, this method's works of separation did worse than predicting no change. They are those of ideal, clean faces, and can be many times the measured ones, above all on diamond, SiC and nitrides. Our DFT code often warns that a k-mesh, which is shifted off Γ, lacks the crystal's symmetry. For 107 bulk crystals with that warning, the HSE06 gaps were within 0.1 eV of VASP's. Its effect on the slabs is untested.", "warnings": ["Real CrN has another antiferromagnetic order than this one.", "HSE06 can miss a magnet's gap by over 1 eV. It makes those of iron(III)'s and chromium(III)'s oxides too wide, and those of manganese(II)'s compounds too narrow.", "Nothing tests how far the two crystals would react in time, or whether this interface could be grown. Other faces, endings or oxygen contents can give very different values."], "caution": "Some of these results are doubtful; see the notes after them.", "substrate": {"formula": "CrN", "space_group": "Fm-3m", "lattice_lengths_A": [4.15, 4.15, 4.15], "face": "(100)", "cells_in_the_ending": 1, "outer_planes_before_relaxing": "Cr₂N₂, Cr₂N₂ at 2.1 Å", "on_the_relaxed_bare_face": "each element's outermost atom lies at a depth of 0.0 Å for N and 0.1 Å for Cr", "space_group_note": "The group is that without the spins. The cell was relaxed in a magnetic order of lower symmetry.", "hse06_gap_eV": 1.62, "r2scan_rvv10_gap_without_spin_orbit_coupling_eV": 0.29, "spin_orbit_coupling_included": false, "bare_ionisation_energy_eV": 4.95, "bare_electron_affinity_eV": 3.33}, "film": {"formula": "LaRh", "space_group": "Cmcm", "lattice_lengths_A": [3.966, 11.513, 4.098], "face": "(001)", "cells_in_the_ending": 1, "outer_planes_before_relaxing": "LaRh, LaRh at 2.0 Å", "on_the_relaxed_bare_face": "each element's outermost atom lies at a depth of 0.0 Å for La and 0.1 Å for Rh", "note": "The lattice lengths are the unstrained crystal's, and the bare levels the strained film's.", "bare_work_function_eV": 3.09}, "fit": "3 cells of LaRh(001) on 4 of CrN(100), with [3-10] along [001], in 68.8 Å² and 212 atoms; the film is strained by +0.4% and +0.2% in the plane and −0.2% along its normal", "values": {"electron_barrier_eV": 0.27, "hole_barrier_eV": 1.35, "work_of_separation_J_per_m2": 2.07, "shortest_distance_across_A": 2.08, "interface_dipole_eV": -0.51}, "standard_errors": {"electron_barrier_eV": 0.2, "hole_barrier_eV": 0.2, "interface_dipole_eV": 0.2}, "definitions": {"electron_barrier_eV": "The substrate's conduction edge less the Fermi level.", "hole_barrier_eV": "The Fermi level less the substrate's valence edge.", "work_of_separation_J_per_m2": "The energy to part the interface into two relaxed slabs, with the film still strained.", "shortest_distance_across_A": "The shortest distance between an atom of the substrate and one of the film.", "interface_dipole_eV": "How far joining raises the film's levels against the substrate's, from where a common vacuum level puts them.", "standard_errors": "Rough allowances for tied endings, a field in a slab, charge in r²SCAN's bands or a semimetal's gap on the k-mesh. They aren't statistical, and leave out the method's own error."}, "search": ["the learned potential PET-MAD, with D3's dispersion, relaxed 32 placings, and has a work of separation of 1.53 J/m² for this one", "CrN ends, before relaxing and in one cell of its face, in Cr₂N₂, Cr₂N₂ at 2.1 Å", "LaRh ends, before relaxing and in one cell of its face, in LaRh, LaRh at 2.0 Å", "the potential has no spin, and was given Al in place of Cr", "in the search, magnetic CrN kept its bulk's structure throughout"], "other_endings": [], "bonding": "shortest distance across 2.08 Å (Rh–N, the film's atom first); contacts within 1.17 times their covalent radii and 0.7 Å of both atoms' shortest: Rh–N 4.4 per nm² at 2.08–2.10 Å, La–N 7.3 per nm² at 2.49–3.25 Å, Rh–Cr 5.8 per nm² at 2.73–2.79 Å, La–Cr 8.7 per nm² at 2.98–3.08 Å", "magnetism": ["bulk CrN is antiferromagnetic, with 2.8 µB on Cr, which came lowest from 3 collinear starts in VASP's r²SCAN before it was relaxed, by 23 meV for each magnetic atom; longer and non-collinear orders weren't tried, and the real crystal's may differ", "in our DFT code's spheres, which differ from VASP's, its magnetic atoms nearest the interface have 2.3 to 2.4 µB on Cr, against 2.3 µB on Cr at the bare face; inside the slab they have 2.3 to 2.4 µB on Cr", "CrN's cells are counted as magnetic ones, and its slab's moments needn't cancel", "with spins started as in the bulk, the joined cell has −1.9 µB, and its parts 0.0"], "moments_of_the_structures_atoms_bohr_magnetons": [2.42, -0.0, -2.42, 0.0, 2.35, 0.04, -2.35, -0.04, 2.36, -0.0, -2.36, 0.0, 2.36, -0.0, -2.36, 0.0, 2.36, 0.0, -2.36, -0.0, 2.36, 0.0, -2.36, -0.0, 2.36, -0.0, -2.37, -0.0, 2.36, -0.0, -2.36, -0.0, 2.34, -0.0, -2.35, 0.0, 2.34, -0.0, -2.34, 0.02, 2.3, -0.02, -2.41, -0.01, 2.42, -0.0, -2.42, 0.0, 2.35, 0.04, -2.35, -0.04, 2.36, -0.0, -2.36, 0.0, 2.36, -0.0, -2.36, 0.0, 2.36, 0.0, -2.36, -0.0, 2.36, 0.0, -2.36, -0.0, 2.36, -0.0, -2.37, -0.0, 2.36, -0.0, -2.35, -0.0, 2.34, -0.0, -2.35, 0.01, 2.34, -0.0, -2.32, 0.02, 2.34, -0.02, -2.31, -0.0, 2.42, -0.0, -2.42, 0.0, 2.35, 0.04, -2.35, -0.04, 2.36, -0.0, -2.36, 0.0, 2.36, -0.0, -2.36, 0.0, 2.36, 0.0, -2.36, -0.0, 2.36, 0.0, -2.36, -0.0, 2.36, -0.0, -2.36, -0.0, 2.36, 0.0, -2.35, 0.0, 2.33, -0.0, -2.35, 0.01, 2.34, -0.01, -2.32, 0.01, 2.29, -0.02, -2.41, -0.0, 2.42, -0.0, -2.42, 0.0, 2.35, 0.04, -2.35, -0.04, 2.36, -0.0, -2.36, 0.0, 2.36, -0.0, -2.36, 0.0, 2.36, 0.0, -2.36, -0.0, 2.36, 0.0, -2.36, -0.0, 2.36, 0.0, -2.36, -0.0, 2.32, 0.0, -2.35, 0.0, 2.33, -0.0, -2.35, -0.0, 2.33, -0.01, -2.28, 0.01, 2.34, 0.01, -2.31, 0.0, -0.02, -0.13, -0.0, 0.03, -0.0, -0.01, -0.02, -0.02, -0.02, -0.01, 0.01, -0.16, -0.02, -0.13, -0.01, -0.03, -0.0, -0.01, -0.02, -0.01, -0.02, -0.01, -0.01, -0.06, 0.02, 0.08, -0.01, -0.03, 0.01, -0.02, -0.02, -0.01, -0.02, -0.01, -0.01, -0.06], "structure": {"cell_A": [[5.971, 5.765, 0.0], [-5.971, 5.765, 0.0], [0.0, 0.0, 48.0]], "symbols": "Cr N Cr N Cr N Cr N Cr N Cr N Cr N Cr N Cr N Cr N Cr N Cr N Cr N Cr N Cr N Cr N Cr N Cr N Cr N Cr N Cr N Cr N Cr N Cr N Cr N Cr N Cr N Cr N Cr N Cr N Cr N Cr N Cr N Cr N Cr N Cr N Cr N Cr N Cr N Cr N Cr N Cr N Cr N Cr N Cr N Cr N Cr N Cr N Cr N Cr N Cr N Cr N Cr N Cr N Cr N Cr N Cr N Cr N Cr N Cr N Cr N Cr N Cr N Cr N Cr N Cr N Cr N Cr N Cr N Cr N Cr N Cr N Cr N Cr N Cr N Cr N Cr N Cr N Cr N Cr N Cr N Cr N Cr N Cr N Cr N Cr N Cr N Cr N La Rh La Rh La Rh La Rh La Rh La Rh La Rh La Rh La Rh La Rh La Rh La Rh La Rh La Rh La Rh La Rh La Rh La Rh", "substrate_atoms": 176, "positions_from_the_learned_potential_A": [[-0.0, 7.6, 7.4], [-1.49, 9.05, 7.4], [-0.0, 10.49, 7.4], [-1.49, 6.16, 7.4], [-1.49, 9.15, 9.47], [-0.0, 10.59, 9.47], [-1.49, 6.27, 9.47], [-0.0, 7.71, 9.47], [-0.0, 10.7, 11.54], [-1.49, 6.37, 11.54], [-0.0, 7.81, 11.54], [-1.49, 9.25, 11.54], [-1.49, 6.48, 13.61], [-0.0, 7.92, 13.61], [-1.49, 9.36, 13.61], [-0.0, 10.8, 13.61], [-0.0, 8.02, 15.68], [-1.49, 9.46, 15.68], [-0.0, 10.9, 15.68], [-1.49, 6.58, 15.68], [-1.49, 9.57, 17.76], [-0.0, 11.01, 17.76], [-1.49, 6.68, 17.76], [-0.0, 8.13, 17.76], [-0.0, 11.11, 19.83], [-1.49, 6.79, 19.83], [-0.0, 8.23, 19.83], [-1.49, 9.67, 19.83], [-1.49, 6.89, 21.9], [0.0, 8.34, 21.9], [-1.49, 9.78, 21.9], [0.0, 11.22, 21.9], [0.0, 8.44, 23.97], [-1.49, 9.88, 23.97], [0.0, 11.32, 23.97], [-1.49, 7.0, 23.97], [-1.49, 9.99, 26.05], [0.0, 11.43, 26.05], [-1.49, 7.1, 26.05], [0.0, 8.54, 26.05], [-2.99, 5.77, 28.12], [-1.49, 7.21, 28.12], [-2.99, 8.65, 28.12], [-1.49, 10.09, 28.12], [-2.99, 7.6, 7.4], [1.49, 3.28, 7.4], [2.99, 4.72, 7.4], [-4.48, 6.16, 7.4], [1.49, 3.38, 9.47], [2.99, 4.83, 9.47], [-4.48, 6.27, 9.47], [-2.99, 7.71, 9.47], [2.99, 4.93, 11.54], [-4.48, 6.37, 11.54], [-2.99, 7.81, 11.54], [1.49, 3.49, 11.54], [-4.48, 6.48, 13.61], [-2.99, 7.92, 13.61], [1.49, 3.59, 13.61], [2.99, 5.03, 13.61], [-2.99, 8.02, 15.68], [1.49, 3.7, 15.68], [2.99, 5.14, 15.68], [-4.48, 6.58, 15.68], [1.49, 3.8, 17.76], [2.99, 5.24, 17.76], [-4.48, 6.68, 17.76], [-2.99, 8.13, 17.76], [2.99, 5.35, 19.83], [-4.48, 6.79, 19.83], [-2.99, 8.23, 19.83], [1.49, 3.91, 19.83], [-4.48, 6.89, 21.9], [-2.99, 8.34, 21.9], [1.49, 4.01, 21.9], [2.99, 5.45, 21.9], [-2.99, 8.44, 23.97], [1.49, 4.12, 23.97], [2.99, 5.56, 23.97], [-4.48, 7.0, 23.97], [1.49, 4.22, 26.05], [2.99, 5.66, 26.05], [-4.48, 7.1, 26.05], [-2.99, 8.54, 26.05], [0.0, 0.0, 28.12], [1.49, 1.44, 28.12], [0.0, 2.88, 28.12], [1.49, 4.32, 28.12], [2.99, 7.6, 7.4], [1.49, 9.05, 7.4], [-2.99, 4.72, 7.4], [1.49, 6.16, 7.4], [1.49, 9.15, 9.47], [-2.99, 4.83, 9.47], [1.49, 6.27, 9.47], [2.99, 7.71, 9.47], [-2.99, 4.93, 11.54], [1.49, 6.37, 11.54], [2.99, 7.81, 11.54], [1.49, 9.25, 11.54], [1.49, 6.48, 13.61], [2.99, 7.92, 13.61], [1.49, 9.36, 13.61], [-2.99, 5.03, 13.61], [2.99, 8.02, 15.68], [1.49, 9.46, 15.68], [-2.99, 5.14, 15.68], [1.49, 6.58, 15.68], [1.49, 9.57, 17.76], [-2.99, 5.24, 17.76], [1.49, 6.68, 17.76], [2.99, 8.13, 17.76], [-2.99, 5.35, 19.83], [1.49, 6.79, 19.83], [2.99, 8.23, 19.83], [1.49, 9.67, 19.83], [1.49, 6.89, 21.9], [2.99, 8.34, 21.9], [1.49, 9.78, 21.9], [-2.99, 5.45, 21.9], [2.99, 8.44, 23.97], [1.49, 9.88, 23.97], [-2.99, 5.56, 23.97], [1.49, 7.0, 23.97], [1.49, 9.99, 26.05], [-2.99, 5.66, 26.05], [1.49, 7.1, 26.05], [2.99, 8.54, 26.05], [0.0, 5.77, 28.12], [1.49, 7.21, 28.12], [0.0, 8.65, 28.12], [-4.48, 4.32, 28.12], [-0.0, 1.84, 7.4], [-1.49, 3.28, 7.4], [-0.0, 4.72, 7.4], [4.48, 6.16, 7.4], [-1.49, 3.38, 9.47], [-0.0, 4.83, 9.47], [4.48, 6.27, 9.47], [-0.0, 1.94, 9.47], [-0.0, 4.93, 11.54], [4.48, 6.37, 11.54], [-0.0, 2.05, 11.54], [-1.49, 3.49, 11.54], [4.48, 6.48, 13.61], [-0.0, 2.15, 13.61], [-1.49, 3.59, 13.61], [-0.0, 5.03, 13.61], [-0.0, 2.26, 15.68], [-1.49, 3.7, 15.68], [-0.0, 5.14, 15.68], [4.48, 6.58, 15.68], [-1.49, 3.8, 17.76], [-0.0, 5.24, 17.76], [4.48, 6.68, 17.76], [-0.0, 2.36, 17.76], [-0.0, 5.35, 19.83], [4.48, 6.79, 19.83], [-0.0, 2.47, 19.83], [-1.49, 3.91, 19.83], [4.48, 6.89, 21.9], [-0.0, 2.57, 21.9], [-1.49, 4.01, 21.9], [-0.0, 5.45, 21.9], [-0.0, 2.67, 23.97], [-1.49, 4.12, 23.97], [-0.0, 5.56, 23.97], [4.48, 7.0, 23.97], [-1.49, 4.22, 26.05], [0.0, 5.66, 26.05], [4.48, 7.1, 26.05], [-0.0, 2.78, 26.05], [2.99, 5.77, 28.12], [4.48, 7.21, 28.12], [-2.99, 2.88, 28.12], [-1.49, 4.32, 28.12], [-3.52, 7.54, 40.6], [2.43, 5.42, 40.41], [4.44, 4.62, 38.61], [-1.5, 7.38, 38.54], [-3.51, 7.83, 36.57], [2.47, 5.22, 36.53], [4.45, 4.66, 34.61], [-1.52, 7.27, 34.51], [-3.35, 7.69, 32.44], [2.48, 5.36, 32.53], [4.47, 5.07, 30.72], [-1.49, 6.54, 30.23], [0.46, 7.54, 40.6], [-5.53, 5.42, 40.41], [-3.52, 4.62, 38.61], [2.48, 7.38, 38.54], [0.47, 7.83, 36.57], [0.48, 10.98, 36.53], [-3.57, 4.67, 34.63], [2.41, 7.36, 34.56], [0.33, 7.68, 32.44], [-5.5, 5.36, 32.53], [-3.63, 4.4, 30.77], [1.99, 7.03, 30.25], [-1.53, 1.78, 40.6], [-1.55, 5.42, 40.41], [0.46, 4.62, 38.61], [0.49, 1.61, 38.54], [-1.52, 2.06, 36.57], [-1.51, 5.22, 36.53], [0.52, 4.67, 34.63], [0.53, 1.59, 34.56], [-1.52, 2.09, 32.72], [-1.51, 5.08, 32.6], [0.62, 4.39, 30.77], [0.98, 1.26, 30.25]], "relaxed_positions_A": [[0.0, 7.6, 7.4], [-1.49, 9.05, 7.4], [0.0, 10.49, 7.4], [-1.49, 6.16, 7.4], [-1.49, 9.15, 9.47], [0.0, 10.59, 9.47], [-1.49, 6.27, 9.47], [0.0, 7.71, 9.47], [0.0, 10.7, 11.54], [-1.49, 6.37, 11.54], [0.0, 7.81, 11.54], [-1.49, 9.25, 11.54], [-1.49, 6.48, 13.61], [0.0, 7.92, 13.61], [-1.49, 9.36, 13.61], [0.0, 10.8, 13.61], [0.0, 8.02, 15.68], [-1.49, 9.46, 15.68], [0.0, 10.9, 15.68], [-1.49, 6.58, 15.68], [-1.49, 9.57, 17.76], [0.0, 11.01, 17.76], [-1.49, 6.68, 17.76], [0.0, 8.13, 17.76], [0.0, 11.11, 19.83], [-1.49, 6.79, 19.83], [0.0, 8.23, 19.83], [-1.49, 9.67, 19.83], [-1.49, 6.89, 21.9], [0.0, 8.34, 21.9], [-1.49, 9.78, 21.9], [0.0, 11.22, 21.9], [0.0, 8.45, 23.97], [-1.49, 9.88, 23.97], [0.0, 11.32, 23.96], [-1.49, 7.0, 23.98], [-1.49, 9.98, 26.07], [0.01, 11.42, 26.03], [-1.49, 7.12, 26.02], [0.0, 8.55, 26.07], [-2.95, 5.85, 28.04], [-1.49, 7.24, 28.14], [-3.01, 8.64, 28.13], [-1.49, 10.11, 28.14], [-2.99, 7.6, 7.4], [1.49, 3.28, 7.4], [2.99, 4.72, 7.4], [-4.48, 6.16, 7.4], [1.49, 3.38, 9.47], [2.99, 4.83, 9.47], [-4.48, 6.27, 9.47], [-2.99, 7.71, 9.47], [2.99, 4.93, 11.54], [-4.48, 6.37, 11.54], [-2.99, 7.81, 11.54], [1.49, 3.49, 11.54], [-4.48, 6.48, 13.61], [-2.99, 7.92, 13.61], [1.49, 3.59, 13.61], [2.99, 5.03, 13.61], [-2.99, 8.02, 15.68], [1.49, 3.7, 15.68], [2.99, 5.14, 15.68], [-4.48, 6.58, 15.68], [1.49, 3.8, 17.76], [2.99, 5.24, 17.76], [-4.48, 6.68, 17.76], [-2.99, 8.13, 17.76], [2.99, 5.35, 19.83], [-4.48, 6.79, 19.83], [-2.99, 8.23, 19.83], [1.49, 3.91, 19.83], [-4.48, 6.89, 21.9], [-2.99, 8.34, 21.9], [1.49, 4.01, 21.9], [2.99, 5.45, 21.9], [-2.99, 8.45, 23.97], [1.49, 4.11, 23.96], [2.98, 5.55, 23.96], [-4.48, 7.0, 23.98], [1.48, 4.21, 26.06], [2.98, 5.65, 26.03], [-4.47, 7.11, 26.01], [-2.99, 8.55, 26.07], [0.03, 0.06, 28.05], [1.49, 1.46, 28.14], [-0.04, 2.81, 28.04], [1.44, 4.33, 28.13], [2.99, 7.6, 7.4], [1.49, 9.05, 7.4], [-2.99, 4.72, 7.4], [1.49, 6.16, 7.4], [1.49, 9.15, 9.47], [-2.99, 4.83, 9.47], [1.49, 6.27, 9.47], [2.99, 7.71, 9.47], [-2.99, 4.93, 11.54], [1.49, 6.37, 11.54], [2.99, 7.81, 11.54], [1.49, 9.25, 11.54], [1.49, 6.48, 13.61], [2.99, 7.92, 13.61], [1.49, 9.36, 13.61], [-2.99, 5.03, 13.61], [2.99, 8.02, 15.68], [1.49, 9.46, 15.68], [-2.99, 5.14, 15.68], [1.49, 6.58, 15.68], [1.49, 9.57, 17.76], [-2.99, 5.24, 17.76], [1.49, 6.68, 17.76], [2.99, 8.13, 17.76], [-2.99, 5.35, 19.83], [1.49, 6.79, 19.83], [2.99, 8.23, 19.83], [1.49, 9.67, 19.83], [1.49, 6.89, 21.9], [2.99, 8.34, 21.9], [1.49, 9.78, 21.9], [-2.99, 5.45, 21.9], [2.99, 8.44, 23.96], [1.49, 9.88, 23.96], [-2.98, 5.55, 23.97], [1.49, 7.0, 23.98], [1.5, 9.98, 26.06], [-2.98, 5.66, 26.04], [1.49, 7.11, 26.01], [2.99, 8.54, 26.03], [-0.03, 5.86, 28.04], [1.49, 7.22, 28.14], [0.02, 8.64, 28.13], [-4.43, 4.33, 28.13], [0.0, 1.84, 7.4], [-1.49, 3.28, 7.4], [0.0, 4.72, 7.4], [4.48, 6.16, 7.4], [-1.49, 3.38, 9.47], [0.0, 4.83, 9.47], [4.48, 6.27, 9.47], [0.0, 1.94, 9.47], [0.0, 4.93, 11.54], [4.48, 6.37, 11.54], [0.0, 2.05, 11.54], [-1.49, 3.49, 11.54], [4.48, 6.48, 13.61], [0.0, 2.15, 13.61], [-1.49, 3.59, 13.61], [0.0, 5.03, 13.61], [0.0, 2.26, 15.68], [-1.49, 3.7, 15.68], [0.0, 5.14, 15.68], [4.48, 6.58, 15.68], [-1.49, 3.8, 17.76], [0.0, 5.24, 17.76], [4.48, 6.68, 17.76], [0.0, 2.36, 17.76], [0.0, 5.35, 19.83], [4.48, 6.79, 19.83], [0.0, 2.47, 19.83], [-1.49, 3.91, 19.83], [4.48, 6.89, 21.9], [0.0, 2.57, 21.9], [-1.49, 4.01, 21.9], [0.0, 5.45, 21.9], [-0.0, 2.68, 23.96], [-1.49, 4.12, 23.96], [-0.0, 5.55, 23.97], [4.48, 7.0, 23.93], [-1.49, 4.21, 26.06], [-0.0, 5.66, 26.04], [4.48, 7.08, 26.01], [-0.0, 2.77, 26.03], [2.95, 5.83, 28.05], [4.48, 7.19, 28.01], [-2.95, 2.81, 28.04], [-1.49, 4.32, 28.13], [-3.5, 7.57, 40.63], [2.44, 5.44, 40.43], [4.45, 4.64, 38.63], [-1.49, 7.4, 38.56], [-3.5, 7.85, 36.59], [2.48, 5.24, 36.56], [4.46, 4.71, 34.58], [-1.52, 7.26, 34.52], [-3.36, 7.74, 32.49], [2.47, 5.36, 32.47], [4.47, 4.9, 30.56], [-1.5, 6.84, 30.2], [0.48, 7.57, 40.63], [-5.52, 5.44, 40.43], [-3.51, 4.64, 38.63], [2.49, 7.4, 38.56], [0.48, 7.85, 36.59], [0.49, 11.0, 36.56], [-3.53, 4.64, 34.58], [2.48, 7.32, 34.52], [0.35, 7.74, 32.49], [-5.49, 5.36, 32.47], [-3.64, 4.42, 30.56], [1.82, 7.08, 30.19], [-1.51, 1.8, 40.63], [-1.54, 5.44, 40.43], [0.47, 4.64, 38.63], [0.5, 1.64, 38.56], [-1.51, 2.09, 36.59], [-1.5, 5.24, 36.56], [0.51, 4.64, 34.58], [0.45, 1.55, 34.52], [-1.51, 2.1, 32.53], [-1.51, 5.15, 32.5], [0.63, 4.42, 30.56], [1.16, 1.31, 30.19]], "largest_force_eV_per_A": 0.063}, "notes_on_the_results": {"warnings": ["The Fermi level has reached r²SCAN's own conduction band, whose carriers hold it back, so the barriers are less sure. The edges are read just behind the relaxed atoms."]}, "run_times": ["structure search with the learned potential PET-MAD and D3 (212 atoms): 342 s on 16 vCPUs (AMD EPYC).", "r²SCAN+rVV10 potentials and edges of a bulk crystal in our DFT code (4 atoms): 5 s on 16 vCPUs (AMD EPYC).", "HSE06 band edges of a bulk crystal in our DFT code (4 atoms): 26 s on 16 vCPUs (Intel Xeon).", "r²SCAN+rVV10 relaxation of a slab in our DFT code, 4 runs (36 to 212 atoms): 74 to 3,879 s each on 16 vCPUs (AMD EPYC, Intel Xeon).", "r²SCAN+rVV10 single point of a slab in our DFT code, 3 runs (36 to 212 atoms): 17 to 567 s each on 16 vCPUs (AMD EPYC, Intel Xeon)."]}